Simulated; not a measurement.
{"material": "Pm-3m PrB₆(111) on P6₃/mmc InGaO₃(0001)", "family": "metals on semiconductors and insulators", "design": {"substrate": "InGaO3", "film": "PrB6", "fit": 1}, "method": "One abrupt interface between two stoichiometric slabs in vacuum, at 0 K, with the film strained to the substrate. Indices are on the axes of each space group's standard setting. Each crystal was relaxed beforehand in r²SCAN+rVV10 in VASP. The learned potential PET-MAD ranked its faces and endings, and with D3 chose the arrangement, and but for magnetic metals and some other magnets set the film's thinning and inner displacements and each slab's far face, which DFT holds as they are. r²SCAN+rVV10 in our DFT code (PAW, 480 eV, dipole correction) relaxed up to 6 Å on each side of the interface, and the same atoms of each slab alone, for up to three pairs of endings. The values are those of the pair with the highest work of separation less the cost of its two cuts, which is the potential's less what the bare slabs gain in DFT. Band edges are those of the unstrained bulk crystals in HSE06, plus any spin–orbit shift from r²SCAN in VASP, lined up by the atoms' potentials in each slab's middle, and followed to the interface along any field there.", "check_against_measurements": {"summary": "The barriers were compared with published measurements on 249 pairs, whatever face was measured and with a pair's two barriers related by its measured gap, and were 0.45 eV off for electrons and 0.53 for holes (root mean square), with the largest misses on wide gaps. Their differences between two substrates under one metal beat predicting none, though for electrons only narrowly without the gaps of over 5 eV, but those between two metals on one substrate didn't: they were 0.44 eV off against 0.38, though 70% of those measured at 0.2 eV or more had the right sign. The works were compared with those of 62 pairs, mostly from liquid drops on ceramics or glass and then raised by 28% (the median by which the solid metals' calculated surface energies exceed their liquids' measured surface tensions), and were 0.76 J/m² too high on average, most of all on nitrides, SiC and diamond, and their differences were worse than predicting none (1.04 against 0.54 J/m²). The dipole is unchecked. Where two metals' barriers were calculated to differ by 0.65 eV or more, the measured difference was typically a third of that, so a ranking of metals is the calculation's, and may not hold in real contacts. The 25 electron barriers that were calculated at 0.6 eV or less, with 1.5 eV or more for holes, were 0.5 eV too low on average. About a fifth of the library was added after this comparison: most of its magnets, ordered alloys and semimetals, every crystal of over 24 atoms, and those with Pr, Nd or a noble gas. Eleven electron barriers with those metals, seven of them Cr's, were then 0.77 eV off, or 0.43 without Cr on BN, which was 2.2 eV too low. Three more were stopped unfinished.", "properties": {"electron barrier": {"bar": "missed, with an error in a change of substrate of 0.63 eV, against a bar of 0.40 and 1.31 for predicting no change", "least_change_taken_as_resolved": "0.65 eV"}, "hole barrier": {"bar": "missed, with an error in a change of substrate of 0.80 eV, against a bar of 0.40 and 1.71 for predicting no change", "least_change_taken_as_resolved": "0.8 eV"}}, "failed": {"a barrier's change between two metals on one substrate": "an error of 0.44 eV, against a bar of 0.40 and 0.38 for predicting no change", "work of separation": "an error in a change of 1.04 J/m², against a bar of 0.45 and 0.54 for predicting no change"}}, "known_limit": "Against measurements of liquid metals on crystals with a gap, this method's works of separation did worse than predicting no change. They are those of ideal, clean faces, and can be many times the measured ones, above all on diamond, SiC and nitrides.", "warnings": ["The 4f electrons of Pr are held in the core, as for a trivalent atom, by pslibrary's PAW files with an added f projector that was set by agreement with VASP.", "Nothing tests how far the two crystals would react in time, or whether this interface could be grown. Other faces, endings or oxygen contents can give very different values."], "caution": "Some of these results are doubtful; see the notes after them.", "substrate": {"formula": "InGaO3", "space_group": "P6_3/mmc", "lattice_lengths_A": [3.322, 3.322, 12.027], "face": "(0001)", "cells_in_the_ending": 2, "outer_planes_before_relaxing": "GaO, O₂ at 2.0 Å", "on_the_relaxed_bare_face": "each element's outermost atom lies at a depth of 0.0 Å for O, 0.7 Å for Ga and 3.5 Å for In", "hse06_gap_eV": 3.3, "r2scan_rvv10_gap_without_spin_orbit_coupling_eV": 2.19, "spin_orbit_coupling_included": true, "bare_ionisation_energy_eV": 8.01, "bare_electron_affinity_eV": 4.71}, "film": {"formula": "PrB6", "space_group": "Pm-3m", "lattice_lengths_A": [4.135, 4.135, 4.135], "face": "(111)", "cells_in_the_ending": 1, "outer_planes_before_relaxing": "B₃, Pr at 0.5 Å, B₃ at 1.0 Å, B₃ at 2.4 Å", "on_the_relaxed_bare_face": "each element's outermost atom lies at a depth of 0.0 Å for B and 0.5 Å for Pr", "note": "The lattice lengths are the unstrained crystal's, and the bare levels the strained film's.", "bare_work_function_eV": 4.05}, "fit": "2 cells of PrB₆(111) on 6 of InGaO₃(0001), with [10-1] along [01-10], in 57.3 Å² and 160 atoms; the film is strained by −1.6% and −1.6% in the plane and +1.2% along its normal", "values": {"electron_barrier_eV": -0.46, "hole_barrier_eV": 3.76, "work_of_separation_J_per_m2": 1.27, "shortest_distance_across_A": 1.47, "interface_dipole_eV": -0.2}, "standard_errors": {"electron_barrier_eV": 0.46, "hole_barrier_eV": 0.46, "interface_dipole_eV": 0.46}, "definitions": {"electron_barrier_eV": "The substrate's conduction edge less the Fermi level.", "hole_barrier_eV": "The Fermi level less the substrate's valence edge.", "work_of_separation_J_per_m2": "The energy to part the interface into two relaxed slabs, with the film still strained.", "shortest_distance_across_A": "The shortest distance between an atom of the substrate and one of the film.", "interface_dipole_eV": "How far joining raises the film's levels against the substrate's, from where a common vacuum level puts them.", "standard_errors": "Rough allowances for tied endings, a field in a slab, charge in r²SCAN's bands or a semimetal's gap on the k-mesh. They aren't statistical, and leave out the method's own error."}, "search": ["the learned potential PET-MAD, with D3's dispersion, relaxed 32 placings, and has a work of separation of 1.49 J/m² for this one", "InGaO₃(0001) is made neutral by a partly filled outer plane, and ends, before relaxing and in 2 cells of its face, in GaO, O₂ at 2.0 Å", "PrB₆ ends, before relaxing and in one cell of its face, in B₃, Pr at 0.5 Å, B₃ at 1.0 Å, B₃ at 2.4 Å", "the potential has no spin, and was given La in place of Pr"], "other_endings": [], "bonding": "shortest distance across 1.47 Å (B–O, the film's atom first); contacts within 1.17 times their covalent radii and 0.7 Å of both atoms' shortest: B–O 3.5 per nm² at 1.47–1.48 Å, B–Ga 3.5 per nm² at 2.09–2.26 Å, Pr–O 1.7 per nm² at 2.27 Å", "structure": {"cell_A": [[-4.982, -2.877, 0.0], [4.982, -8.63, 0.0], [0.0, 0.0, 44.8]], "symbols": "Ga O O O In In O O Ga O Ga O O O In In O O Ga O Ga O O O In In O O O Ga Ga O O O In In O O Ga O Ga O O O In In O O Ga O Ga O O O In In O O O Ga Ga O O O In In O O Ga O Ga O O O In In O O Ga O Ga O O O In In O O O Ga B B B Pr B B B B B B Pr B B B B B B Pr B B B B B B Pr B B B B B B Pr B B B B B B Pr B B B B B B Pr B B B B B B Pr B B B B B B Pr B B B B B B Pr B B B", "substrate_atoms": 90, "positions_from_the_learned_potential_A": [[0.37, -7.46, 7.65], [-0.4, -5.99, 6.95], [1.62, -4.82, 9.51], [0.04, -7.65, 9.43], [3.28, -5.78, 10.47], [0.03, -5.73, 10.63], [-0.01, -3.84, 11.63], [-1.65, -6.7, 11.56], [-0.0, -3.84, 13.55], [-1.66, -8.63, 13.55], [-1.66, -6.71, 13.55], [-0.0, -5.75, 13.55], [-0.0, -3.84, 15.5], [-1.66, -6.71, 15.5], [-1.66, -8.63, 16.56], [-0.0, -5.75, 16.56], [1.66, -4.79, 17.61], [-0.0, -7.67, 17.61], [1.66, -4.79, 19.56], [-1.66, -8.63, 19.56], [-0.0, -7.67, 19.56], [-0.0, -5.75, 19.56], [1.65, -4.83, 21.5], [-0.07, -7.72, 21.59], [3.29, -5.82, 22.63], [0.02, -5.79, 22.67], [0.38, -3.94, 23.83], [-1.78, -6.74, 23.64], [2.88, -5.27, 26.01], [1.87, -4.15, 24.96], [-1.29, -4.58, 7.65], [-2.06, -3.11, 6.95], [-0.04, -1.94, 9.51], [-1.62, -4.77, 9.43], [1.62, -2.9, 10.47], [-1.63, -2.86, 10.63], [3.31, -9.59, 11.63], [-3.31, -3.83, 11.56], [-1.66, -0.96, 13.55], [1.66, -2.88, 13.55], [-3.32, -3.84, 13.55], [-1.66, -2.88, 13.55], [-1.66, -0.96, 15.5], [-3.32, -3.84, 15.5], [1.66, -2.88, 16.56], [-1.66, -2.88, 16.56], [-0.0, -1.92, 17.61], [-1.66, -4.79, 17.61], [-0.0, -1.92, 19.56], [1.66, -2.88, 19.56], [-1.66, -4.79, 19.56], [-1.66, -2.88, 19.56], [-0.01, -1.92, 21.58], [-1.55, -4.73, 21.58], [-3.26, -5.76, 22.35], [-1.65, -2.8, 22.59], [3.16, -9.49, 23.66], [-3.23, -3.79, 23.56], [-3.06, -5.44, 25.9], [-3.26, -3.54, 25.4], [-2.95, -1.71, 7.65], [1.26, -8.86, 6.95], [3.28, -7.69, 9.51], [1.7, -10.52, 9.43], [4.94, -8.65, 10.47], [1.69, -8.61, 10.63], [1.65, -6.72, 11.63], [0.01, -9.58, 11.56], [1.66, -6.71, 13.55], [0.0, 0.0, 13.55], [-0.0, -9.59, 13.55], [1.66, -8.63, 13.55], [1.66, -6.71, 15.5], [-0.0, -9.59, 15.5], [0.0, 0.0, 16.56], [1.66, -8.63, 16.56], [3.32, -7.67, 17.61], [1.66, -10.55, 17.61], [3.32, -7.67, 19.56], [0.0, 0.0, 19.56], [1.66, -10.55, 19.56], [1.66, -8.63, 19.56], [3.34, -7.68, 21.48], [1.64, -10.51, 21.55], [4.97, -8.61, 22.52], [1.65, -8.56, 22.48], [1.63, -6.76, 23.64], [-0.42, -9.94, 23.93], [-0.09, -0.73, 25.66], [3.54, -8.18, 25.14], [0.15, -0.52, 37.85], [0.15, -7.87, 37.85], [-1.24, -1.31, 37.85], [3.0, -7.07, 37.42], [0.85, -10.8, 37.07], [0.85, -9.1, 37.07], [2.33, -9.94, 37.07], [1.84, -9.08, 35.59], [-3.14, -2.17, 35.59], [0.35, -9.94, 35.59], [-0.31, -1.32, 35.06], [2.5, -7.94, 34.59], [2.5, -6.2, 34.59], [4.01, -7.07, 34.59], [3.51, -6.2, 33.15], [3.51, -7.93, 33.15], [2.0, -7.07, 33.15], [1.35, -9.94, 32.63], [-0.81, -7.95, 32.14], [4.17, -9.06, 32.13], [0.69, -7.08, 32.14], [0.21, -0.42, 30.69], [0.18, -7.93, 30.68], [-1.31, -1.27, 30.68], [3.0, -7.07, 30.13], [0.9, -10.78, 29.67], [0.87, -9.03, 29.63], [2.37, -9.88, 29.64], [1.84, -9.04, 28.11], [-3.09, -2.14, 28.2], [0.36, -9.94, 28.2], [-0.3, -1.39, 27.8], [2.54, -7.84, 27.08], [2.52, -6.08, 27.15], [3.92, -7.13, 27.49], [0.15, -6.27, 37.85], [0.15, -2.12, 37.85], [-1.24, -7.07, 37.85], [-1.98, -4.2, 37.42], [0.85, -5.04, 37.07], [0.85, -3.34, 37.07], [2.33, -4.19, 37.07], [1.84, -3.33, 35.59], [1.84, -5.05, 35.59], [0.35, -4.19, 35.59], [-0.31, -7.07, 35.06], [-2.48, -5.06, 34.59], [-2.48, -3.32, 34.59], [-0.97, -4.19, 34.59], [-1.48, -3.32, 33.15], [-1.48, -5.06, 33.15], [-2.98, -4.19, 33.15], [1.35, -4.19, 32.63], [-0.83, -2.16, 32.13], [-0.82, -6.21, 32.15], [0.68, -1.3, 32.14], [0.17, -6.2, 30.73], [0.18, -2.17, 30.72], [-1.32, -7.08, 30.73], [-2.0, -4.17, 30.16], [0.83, -5.08, 29.76], [0.84, -3.34, 29.75], [2.34, -4.21, 29.76], [1.86, -3.36, 28.35], [1.81, -5.13, 28.35], [0.34, -4.24, 28.29], [-0.37, -7.13, 27.67], [-2.47, -5.17, 27.2], [-2.35, -3.31, 27.24], [-1.05, -4.25, 27.46]], "relaxed_positions_A": [[0.37, -7.46, 7.65], [-0.4, -5.99, 6.95], [1.62, -4.82, 9.51], [0.04, -7.65, 9.43], [3.28, -5.78, 10.47], [0.03, -5.73, 10.63], [-0.01, -3.84, 11.63], [-1.65, -6.7, 11.56], [0.0, -3.84, 13.55], [-1.66, -8.63, 13.55], [-1.66, -6.71, 13.55], [0.0, -5.75, 13.55], [0.0, -3.84, 15.5], [-1.66, -6.71, 15.5], [-1.66, -8.63, 16.56], [0.0, -5.75, 16.56], [1.66, -4.79, 17.61], [0.0, -7.67, 17.61], [1.66, -4.79, 19.56], [-1.66, -8.63, 19.56], [0.0, -7.67, 19.56], [0.0, -5.75, 19.56], [1.65, -4.82, 21.49], [-0.05, -7.71, 21.57], [3.29, -5.82, 22.6], [0.02, -5.78, 22.68], [0.41, -3.97, 23.84], [-1.76, -6.75, 23.63], [2.95, -5.28, 26.08], [1.92, -4.2, 24.99], [-1.29, -4.58, 7.65], [-2.06, -3.11, 6.95], [-0.04, -1.94, 9.51], [-1.62, -4.77, 9.43], [1.62, -2.9, 10.47], [-1.63, -2.86, 10.63], [3.31, -9.59, 11.63], [-3.31, -3.83, 11.56], [-1.66, -0.96, 13.55], [1.66, -2.88, 13.55], [-3.32, -3.84, 13.55], [-1.66, -2.88, 13.55], [-1.66, -0.96, 15.5], [-3.32, -3.84, 15.5], [1.66, -2.88, 16.56], [-1.66, -2.88, 16.56], [0.0, -1.92, 17.61], [-1.66, -4.79, 17.61], [0.0, -1.92, 19.56], [1.66, -2.88, 19.56], [-1.66, -4.79, 19.56], [-1.66, -2.88, 19.56], [-0.01, -1.92, 21.57], [-1.56, -4.73, 21.57], [-3.26, -5.75, 22.38], [-1.63, -2.79, 22.62], [3.2, -9.46, 23.67], [-3.22, -3.78, 23.57], [-3.14, -5.49, 25.9], [-3.25, -3.63, 25.43], [-2.95, -1.71, 7.65], [1.26, -8.86, 6.95], [3.28, -7.69, 9.51], [1.7, -10.52, 9.43], [4.94, -8.65, 10.47], [1.69, -8.61, 10.63], [1.65, -6.72, 11.63], [0.01, -9.58, 11.56], [1.66, -6.71, 13.55], [0.0, 0.0, 13.55], [0.0, -9.59, 13.55], [1.66, -8.63, 13.55], [1.66, -6.71, 15.5], [0.0, -9.59, 15.5], [0.0, 0.0, 16.56], [1.66, -8.63, 16.56], [3.32, -7.67, 17.61], [1.66, -10.55, 17.61], [3.32, -7.67, 19.56], [0.0, 0.0, 19.56], [1.66, -10.55, 19.56], [1.66, -8.63, 19.56], [3.32, -7.69, 21.48], [1.65, -10.51, 21.54], [4.97, -8.61, 22.51], [1.62, -8.58, 22.55], [1.65, -6.74, 23.66], [-0.36, -9.88, 23.88], [-0.08, -0.68, 25.67], [3.59, -8.12, 25.13], [0.15, -0.5, 37.87], [0.15, -7.85, 37.86], [-1.24, -1.3, 37.86], [3.0, -7.06, 37.44], [0.86, -10.78, 37.08], [0.86, -9.08, 37.09], [2.33, -9.93, 37.08], [1.84, -9.07, 35.6], [-3.14, -2.16, 35.6], [0.35, -9.93, 35.61], [-0.31, -1.3, 35.07], [2.51, -7.92, 34.61], [2.51, -6.18, 34.61], [4.01, -7.05, 34.61], [3.51, -6.18, 33.16], [3.51, -7.92, 33.16], [2.01, -7.05, 33.16], [1.35, -9.93, 32.64], [-0.8, -7.94, 32.16], [4.17, -9.04, 32.15], [0.7, -7.07, 32.16], [0.22, -0.4, 30.72], [0.19, -7.93, 30.71], [-1.31, -1.26, 30.7], [3.01, -7.04, 30.17], [0.9, -10.78, 29.68], [0.88, -9.02, 29.64], [2.38, -9.88, 29.66], [1.82, -9.04, 28.12], [-3.07, -2.18, 28.23], [0.34, -9.98, 28.23], [-0.34, -1.44, 27.79], [2.45, -7.84, 27.07], [2.48, -6.12, 27.2], [3.88, -7.22, 27.51], [0.15, -6.25, 37.87], [0.15, -2.1, 37.86], [-1.24, -7.05, 37.86], [-1.98, -4.18, 37.44], [0.86, -5.03, 37.08], [0.86, -3.33, 37.09], [2.33, -4.18, 37.08], [1.84, -3.32, 35.6], [1.84, -5.04, 35.6], [0.35, -4.18, 35.61], [-0.31, -7.06, 35.07], [-2.48, -5.05, 34.61], [-2.48, -3.3, 34.61], [-0.97, -4.18, 34.61], [-1.47, -3.31, 33.16], [-1.47, -5.04, 33.16], [-2.98, -4.18, 33.16], [1.35, -4.17, 32.64], [-0.82, -2.16, 32.15], [-0.82, -6.2, 32.18], [0.7, -1.28, 32.15], [0.18, -6.19, 30.76], [0.19, -2.16, 30.73], [-1.32, -7.06, 30.74], [-2.0, -4.16, 30.14], [0.84, -5.07, 29.78], [0.84, -3.32, 29.76], [2.34, -4.19, 29.78], [1.88, -3.37, 28.34], [1.82, -5.13, 28.38], [0.33, -4.24, 28.33], [-0.37, -7.11, 27.73], [-2.45, -5.2, 27.18], [-2.34, -3.34, 27.28], [-1.02, -4.3, 27.39]], "largest_force_eV_per_A": 0.019}, "notes_on_the_results": {"warnings": ["InGaO₃'s bare levels, and so the dipole, are those of its partly filled plane, and may be far from a real surface's. So may the line-up, where the crystals hardly bond.", "The Fermi level has reached r²SCAN's own conduction band, whose carriers hold it back, so the barriers are less sure. The edges are read just behind the relaxed atoms.", "A negative barrier's size isn't reliable, since the edges were corrected after the charge had settled, and the k-mesh misses the band's extremum. It means that there is little or no barrier, and that the other is about the gap.", "The joined cell has rearranged, moving an atom of Ga in InGaO₃ by 2.0 Å, and another search could end elsewhere.", "The crystals have begun to react or mix, and the values include that. These atoms have lost at least half of their shortest bonds to their own crystal, and are bonded to the other: 1 O of InGaO₃ (from Ga to B)."]}, "run_times": ["structure search with the learned potential PET-MAD and D3 (160 atoms): 259 s on 16 vCPUs (Intel Xeon).", "r²SCAN+rVV10 potentials and edges of a bulk crystal in our DFT code (10 atoms): 6 s on 16 vCPUs (AMD EPYC).", "HSE06 band edges of a bulk crystal in our DFT code (10 atoms): 8 s on 16 vCPUs (AMD EPYC).", "r²SCAN+rVV10 relaxation of a slab in our DFT code, 3 runs (70 to 160 atoms): 100 to 586 s each on 16 vCPUs (Intel Xeon).", "r²SCAN+rVV10 single point of a slab in our DFT code, 3 runs (70 to 160 atoms): 36 to 359 s each on 16 vCPUs (Intel Xeon)."]}